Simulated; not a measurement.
{"formula": "BaPd2O3", "space_group": "I4_1/amd", "property": "surface energy and band edges", "of": {"face": "(1 1 0)", "terminations": ["2 Pd, with BaO3 at 1.05 Å beneath it as cut", "BaO3, with 2 Pd at 1.05 Å beneath it as cut"]}, "method": {"name": "r²SCAN on a slab", "program": "dft"}, "notes": ["The slab's two sides differ, so its energy and stress are their means, and any pair of numbers is in the order of the terminations.", "The slab is bare and stoichiometric. A learned potential (PET-OMat) chose its cut.", "The remaining notes are on the crystal's structure and ground state.", "In our tests on compounds of Rh, Ir, Pd, Pt or Au with oxygen or a halogen, the gap in r²SCAN was typically 30 to 50% narrower than HSE06's, which may itself be too wide."], "caution": "Some of these results are doubtful; see the notes after them.", "values": {"mean_surface_energy_J_per_m2": null, "ionisation_energy_eV": null, "electron_affinity_eV": null}, "structure": {"origin_choice": 2, "cell": {"a": 5.927, "c": 10.767}, "sites": [["Ba", "4a", 0, 0.75, 0.125], ["Pd", "8d", 0, 0, 0.5], ["O", "4b", 0, 0.25, 0.375], ["O", "8e", 0, 0.25, 0.1212]], "relaxed_in": "r²SCAN", "starting_structure": "a guess, made by putting other elements into another crystal's structure, and relaxing or resizing it with learned potentials", "slab": {"atoms": 60, "thickness_A": 21.0, "surface_cell": {"a": 6.82, "b": 6.82, "gamma": 104.2}}}, "ground_state": {"method": "r²SCAN", "program": "dft", "energy_above_hull_meV_per_atom": 9, "magnetic_order": "none"}, "notes_on_the_results": {"notes": ["As cut, the slab has an electric field inside, from a polar cut or from charge that passes between its sides, and it wasn't relaxed. Another termination of this face needn't have one. Such a field tilts a slab's levels, and makes its energy depend on its thickness. So its figures are unreliable, and none is given as a value.", "The cut breaks 8.9 Ba–O (2.96 Å) and 8.9 Pd–O (2.00 to 2.03 Å) bonds per nm², for the two new faces together.", "The remaining notes are on the crystal's structure and ground state.", "The crystal's relaxation began in space group P4_12_12 with 24 atoms in the primitive cell, and ended within 0.03 Å of the higher symmetry of space group I4_1/amd."], "on_the_method": {"known_error": "None applies, since it gives no value."}}, "run_times": {"this_property": ["The learned potential PET-OMat, first guess at the structure, which DFT may not use (12 atoms): 10 s on 4 vCPUs (AMD EPYC).", "The learned potential PET-OMat, screening and relaxations of candidate slabs, 4 runs (at most 128 atoms): from 1.7 min (1 face) to 7.7 min (12 faces) on 16 vCPUs (AMD EPYC), summing to 13 min.", "r²SCAN single point, 12 runs: from 12 s (48 atoms, 6 k-points, cell with vacuum) to 1.7 min (72 atoms, 40 k-points, cell with vacuum) on 16 vCPUs, summing to 10 min.", "r²SCAN single point, 7 runs: from 7 s (12 atoms, 80 k-points) to 95 s (36 atoms, 9 k-points, cell with vacuum) on 4 vCPUs, summing to 3.6 min.", "r²SCAN relaxation in a fixed cell, 7 runs (cell with vacuum): from 9 s (24 atoms, 9 k-points, 7 steps) to 4.8 min (72 atoms, 24 k-points, 6 steps) on 16 vCPUs, summing to 9.2 min.", "r²SCAN single point with band energies, 3 runs (cell with vacuum): from 50 s (60 atoms, 9 k-points, bands at 20 k-points) to 6.7 min (72 atoms, 40 k-points, bands at 17 k-points) on 16 vCPUs, summing to 9.3 min.", "r²SCAN single point with band energies (12 atoms, 75 k-points, bands at 1 k-point): 13 s on 4 vCPUs (Intel Xeon).", "HSE06 single point with band energies (12 atoms, 75 k-points, bands at 3 k-points): 42 s on 16 vCPUs (Intel Xeon).", "HSE06 single point, 3 runs (cell with vacuum): from 33 s (36 atoms, 4 k-points) to 2.1 min (48 atoms, 6 k-points) on 16 vCPUs, summing to 3.5 min.", "Together these used 13 vCPU-hours.", "These runs were for 5 cuts of its faces together."]}}